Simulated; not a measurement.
{"property": "how strain changes a point defect's energies", "host": "polar Hf0.5Zr0.5O2 with its cations ordered", "formula": "HfZrO4", "defect": "Al on a site of Hf paired with C on a site of O", "symbol": "Al_Hf–C_O", "method": "Plane-wave PAW DFT, in a supercell of 144 sites with one k-point away from Γ, Gaussian smearing of 0.01 eV and no symmetry, at 0 K and without vibrations, dispersion or spin–orbit coupling. Each charge starts from its own lowest site, structure and spin, which a search of many sites, rebonded shapes and random moves had found in r²SCAN and HSE06, without strain and with an older build. HSE06 relaxed the atoms to 0.005 eV/Å without strain, and to 0.01 at each strain of the series. DD-r²SCAN and r²SCAN each moved the atoms again, without strain. Each method has its own lattice and elastic constants, and its cutoff's middle is 510 eV in HSE06, 570 eV in DD-r²SCAN and 570 eV in r²SCAN. DD-r²SCAN is a dielectric-dependent global hybrid on r²SCAN, whose 20.5% of exact exchange is the inverse of r²SCAN's optical permittivity. Each relaxed cell was searched for lower electronic states, with an open shell's net spin held. A strained one starts from the unstrained structure and magnetic order, so another form may come lower under strain. Dipoles come from the stress less the perfect supercell's, averaged over the defect's own symmetry. Charged formation energies have Kumagai and Oba's correction, with r²SCAN's static permittivity and its slope in the strain. Their dipoles take the band edge's own slope, in place of the program's estimated offset.", "known_error": "Against measurements, and as a share of their mean size, HSE06 missed the volumes of 12 dopants in Si, Ge, GaAs and diamond by 20% on average, the pressure shifts of 16 levels in Si, Ge, GaAs and InP by 19%, and the traceless dipoles of 6 defects in Si and diamond by 26%, with every clear sign right. Most of those levels' shifts are largely the band's own. No other host was checked, and so no oxide or nitride.", "definitions": "Strain and stress are positive in tension. The conventional cell's a lies along x and its b in the plane of x and y, and tensors are listed as xx, yy, zz, yz, xz and xy. The elastic dipole is minus the formation energy's slope in the strain, with the atoms' chemical potentials fixed. The relaxation volume is that energy's slope in the pressure, where 1 Å³ is 6.24 meV/GPa. It's the crystal's change of volume at a fixed number of sites. An atom's listed neighbours are only its nearest, and may leave out bonds that are over about a tenth longer. A charged defect's values depend on where its electrons go, and have the Fermi level tied to the valence band's top unless they name the conduction band. Where a strain splits either edge, dipoles and slopes take its mean, while the series takes the highest valence state and the lowest conduction one. Under biaxial strain the crystal is a film on the named plane with a free face, and under uniaxial stress a bar along the named direction with free sides, both by linear elasticity. The values hold only for the printed form and its copies under the host's symmetry. Any form on an unlike site or along an unlike bond wasn't strained, though it can lie close in energy and have slopes of the other sign.", "notes": ["At the charge -3: In the search this pair lay above its separated parts at every Fermi level, so it isn't bound, and would last only while they can't move.", "By the search it can also take the charge +5, at which it wasn't strained.", "All the methods share a supercell and k-point that needn't have the host's symmetry. Where an unpaired electron has nearly equal orbitals to choose from, that can pick one or turn the dipole."], "host_crystal": {"space_group": "Pc", "a_b_c_Å": {"HSE06": [5.256, 5.046, 5.072], "DD-r²SCAN": [5.242, 5.034, 5.059], "r²SCAN": [5.265, 5.051, 5.078]}, "β_in_HSE06_degrees": 90.2, "volume_per_atom_Å3": {"HSE06": 11.21, "DD-r²SCAN": 11.13, "r²SCAN": 11.25}, "bulk_modulus_GPa": {"HSE06": 215, "DD-r²SCAN": 227, "r²SCAN": 214}, "elastic_constants_in_HSE06_GPa": {"C11": 370, "C12": 141, "C13": 105, "C22": 415, "C23": 132, "C25": 3, "C33": 406, "C35": 3, "C44": 95, "C46": -2, "C55": 88, "C66": 130}, "band_gap_eV": {"HSE06": 5.63, "DD-r²SCAN": 6.36, "r²SCAN": 4.47}, "gap_under_pressure_meV_per_GPa": {"HSE06": 10.9, "DD-r²SCAN": 13.5, "r²SCAN": 13.0}, "dipole_to_add_per_unit_charge_for_the_conduction_band_in_HSE06_eV": [-0.3, 3.6, 4.3, 0.0, 0.6, 0.0]}, "states": [{"charge": 3, "net_spin_μB": 0, "structure_in_HSE06": {"point_group_within_0.1_Å": "1", "in_words": "One Al lies between the sites, with 4 O at 1.80 to 1.93 Å and 1 C at 1.96 Å. One C lies between the sites, with 2 O at 1.28 to 1.29 Å and 1 Al at 1.96 Å. A site of O, which in the perfect crystal has 3 neighbours at a mean 2.11 Å, is empty, with 1 Hf at 2.33 Å and 1 Zr at 2.33 Å from its middle. A site of Hf, which in the perfect crystal has 7 neighbours at a mean 2.15 Å, is empty, with 2 O at 2.00 Å and 4 O at 2.18 to 2.27 Å from its middle. The host's other largest moves are O by 0.41 Å, O by 0.36 Å and O by 0.31 Å.", "nearest_atoms_Å": ["Al -0.06 -1.36 0.07", "C 0.73 0.40 0.38", "O 1.66 0.80 -0.40", "O 0.75 0.84 1.60", "O -1.27 -1.46 1.40", "O 1.20 -1.79 -1.18", "O -1.47 -1.40 -1.14", "O 1.29 -1.80 1.37", "O -1.42 3.34 -1.10", "Hf -2.68 2.38 0.24", "Zr -0.14 2.40 -2.57"]}, "Bader_charges_and_volumes_in_HSE06": "Al +2.55 e and 3.3 Å³; C +1.09 e and 8.5 Å³; the perfect host's Hf +2.78 e and 9.7 Å³; the perfect host's O -1.38 e and 11.9 Å³; the perfect host's Zr +2.74 e and 9.8 Å³", "elastic_dipole_eV": {"HSE06": [10.1, 5.2, 3.9, 2.3, -1.2, 0.4], "DD-r²SCAN": [9.8, 4.3, 3.3, 2.4, -1.1, 0.6], "r²SCAN": [10.1, 5.1, 3.7, 2.3, -1.2, 0.8]}, "relaxation_volume_Å3": {"HSE06": 4.9, "DD-r²SCAN": 4.2, "r²SCAN": 4.8}, "relaxation_volume_with_the_Fermi_level_at_the_conduction_band_Å3": {"HSE06": 10.1, "DD-r²SCAN": 10.7, "r²SCAN": 11.0}, "slopes_of_the_formation_energy": {"meV_per_%_of_biaxial_strain": {"(0 0 1)": {"HSE06": -130, "DD-r²SCAN": -121, "r²SCAN": -129}}, "meV_per_%_of_strain_under_uniaxial_stress": {"[1 0 0]": {"HSE06": -79, "DD-r²SCAN": -79, "r²SCAN": -79}}}}, {"charge": 0, "net_spin_μB": 1, "structure_in_HSE06": {"point_group_within_0.04_Å": "1", "in_words": "One Al has 3 O at 1.76 to 1.85 Å and 1 C at 1.93 Å, and lies 0.66 Å from a site of Hf, which in the perfect crystal has 7 neighbours at a mean 2.15 Å. One C lies between the sites, with 1 O at 1.46 Å, 1 Al at 1.93 Å and 1 Zr at 2.31 Å. A site of O, which in the perfect crystal has 3 neighbours at a mean 2.11 Å, is empty, with 1 Zr at 2.20 Å, 1 Hf at 2.25 Å and 1 Al at 2.38 Å from its middle. The host's other largest moves are O by 0.38 Å. The largest moments, in μB, are 0.60 on C.", "nearest_atoms_Å": ["C 0.34 0.30 -0.48", "Al 0.26 -1.01 0.94", "O 1.80 0.29 -0.62", "O -1.09 -1.96 1.56", "O 0.80 -0.02 2.35", "O 1.51 -2.24 1.53", "Zr 0.07 1.70 -2.29", "Hf -2.41 1.78 0.35"]}, "Bader_charges_and_volumes_in_HSE06": "Al +2.50 e and 3.9 Å³; C -0.77 e and 15.2 Å³", "elastic_dipole_eV": {"HSE06": [0.9, 6.6, 11.4, 1.9, -1.7, 1.1], "DD-r²SCAN": [0.8, 6.9, 11.7, 1.7, -1.7, 1.2], "r²SCAN": [0.9, 7.1, 11.3, 1.5, -1.7, 1.2]}, "relaxation_volume_Å3": {"HSE06": 4.5, "DD-r²SCAN": 4.5, "r²SCAN": 4.7}, "slopes_of_the_formation_energy": {"meV_per_%_of_biaxial_strain": {"(0 0 1)": {"HSE06": -8, "DD-r²SCAN": -7, "r²SCAN": -12}}, "meV_per_%_of_strain_under_uniaxial_stress": {"[1 0 0]": {"HSE06": 29, "DD-r²SCAN": 34, "r²SCAN": 32}}}}, {"charge": -3, "net_spin_μB": 0, "structure_in_HSE06": {"point_group_within_0.1_Å": "1", "in_words": "One C has 1 Al at 2.00 Å, 2 Zr at 2.12 to 2.15 Å and 1 Hf at 2.16 Å, and lies 0.19 Å from a site of O, which in the perfect crystal has 4 neighbours at a mean 2.19 Å. One Al has 3 O at 1.84 to 1.96 Å, 1 C at 2.00 Å and 1 O at 2.21 Å, and lies 0.43 Å from a site of Hf, which in the perfect crystal has 7 neighbours at a mean 2.15 Å. The host's other largest moves are O by 0.34 Å.", "nearest_atoms_Å": ["Al 0.71 0.56 -0.41", "C -0.71 -0.58 0.41", "O 1.23 1.40 1.15", "O -0.22 1.91 -1.36", "O 2.29 1.24 -1.36", "Zr 0.27 -1.94 1.71", "Zr -2.23 0.23 1.71", "Hf -1.92 -1.98 -0.69", "O 1.99 -0.97 0.54", "O -1.10 -0.90 -2.22"]}, "Bader_charges_and_volumes_in_HSE06": "C -2.05 e and 15.7 Å³; Al +2.52 e and 4.0 Å³", "elastic_dipole_eV": {"HSE06": [2.8, 14.2, 14.7, 4.1, 2.3, 1.8], "DD-r²SCAN": [3.4, 15.0, 15.8, 4.2, 2.1, 1.9], "r²SCAN": [2.9, 14.0, 15.1, 3.9, 2.0, 2.0]}, "relaxation_volume_Å3": {"HSE06": 7.5, "DD-r²SCAN": 7.8, "r²SCAN": 7.7}, "relaxation_volume_with_the_Fermi_level_at_the_conduction_band_Å3": {"HSE06": 2.2, "DD-r²SCAN": 1.4, "r²SCAN": 1.5}, "slopes_of_the_formation_energy": {"meV_per_%_of_biaxial_strain": {"(0 0 1)": {"HSE06": -83, "DD-r²SCAN": -88, "r²SCAN": -78}}, "meV_per_%_of_strain_under_uniaxial_stress": {"[1 0 0]": {"HSE06": 37, "DD-r²SCAN": 39, "r²SCAN": 38}}}}], "levels": [{"transition": "(+3/0)", "above_the_valence_band_eV": {"HSE06": 3.45, "DD-r²SCAN": 3.74, "r²SCAN": 2.58}, "growth_of_its_distance_from_the_valence_band_meV_per_GPa": {"HSE06": -1, "DD-r²SCAN": 1, "r²SCAN": 0}, "growth_of_its_distance_from_the_conduction_band_meV_per_GPa": {"HSE06": 12, "DD-r²SCAN": 13, "r²SCAN": 13}}, {"transition": "(0/-3)", "notes": ["These charges' lowest forms are different centres, on unlike sites, along unlike axes or with their parts exchanged. So this level and its shifts hold only if the defect can move from one to the other."], "above_the_valence_band_eV": {"HSE06": 3.58, "DD-r²SCAN": 3.99, "r²SCAN": 2.76}, "growth_of_its_distance_from_the_valence_band_meV_per_GPa": {"HSE06": 6, "DD-r²SCAN": 7, "r²SCAN": 6}, "growth_of_its_distance_from_the_conduction_band_meV_per_GPa": {"HSE06": 5, "DD-r²SCAN": 7, "r²SCAN": 7}}], "agreement_of_the_methods": "Each of the defect's volumes and slopes has 3 methods. Of the 14 that aren't close to zero, they agree on every sign, and their range is a median 11% of the largest size. They agree on the order of the charges' volumes.", "series_in_HSE06": {"hydrostatic_pressure": {"volume_change_%": [-1.5, 0.0, 1.5], "pressure_GPa": [3.38, 0.0, -3.06], "band_gap_eV": [5.668, 5.627, 5.598], "charge_+3": {"change_in_formation_energy_meV": [86, 0, -110], "the_same_at_the_conduction_band_meV": [210, 0, -196], "mean_distance_from_Al_to_its_4_nearest_O_Å": [1.845, 1.853, 1.86], "mean_distance_from_C_to_its_2_nearest_O_Å": [1.285, 1.285, 1.285]}, "charge_0": {"change_in_formation_energy_meV": [85, 0, -96], "mean_distance_from_Al_to_its_3_nearest_O_Å": [1.808, 1.808, 1.809], "mean_distance_from_C_to_its_1_nearest_O_Å": [1.465, 1.462, 1.461]}, "charge_-3": {"change_in_formation_energy_meV": [155, 0, -145], "mean_distance_from_C_to_its_1_nearest_Al_Å": [1.987, 1.999, 2.01], "mean_distance_from_Al_to_its_3_nearest_O_Å": [1.896, 1.899, 1.902]}, "(+3/0)_above_the_valence_band_eV": [3.452, 3.452, 3.457], "(0/-3)_between_different_centres_above_the_valence_band_eV": [3.606, 3.583, 3.567]}, "biaxial_strain_on_(0 0 1)": {"strain_%": [-2.0, -1.0, 0.0, 1.0, 2.0], "stress_GPa": [-10.21, -4.89, 0.0, 4.36, 8.01], "volume_change_per_unit_strain": 1.42, "band_gap_eV": [5.648, 5.638, 5.627, 5.625, 5.643], "rise_of_the_valence_top_beyond_its_mean_slope_meV": [0, -1, 0, -4, -19], "charge_+3": {"change_in_formation_energy_meV": [197, 104, 0, -146, -350], "the_same_at_the_conduction_band_meV": [261, 138, 0, -151, -301], "mean_distance_from_Al_to_its_4_nearest_O_Å": [1.847, 1.851, 1.853, 1.857, 1.863], "mean_distance_from_C_to_its_2_nearest_O_Å": [1.285, 1.286, 1.285, 1.284, 1.283]}, "charge_0": {"change_in_formation_energy_meV": [-30, -2, 0, -16, -43], "mean_distance_from_Al_to_its_3_nearest_O_Å": [1.798, 1.803, 1.808, 1.812, 1.815], "mean_distance_from_C_to_its_1_nearest_O_Å": [1.463, 1.462, 1.462, 1.464, 1.465]}, "charge_-3": {"change_in_formation_energy_meV": [111, 75, 0, -94, -191], "mean_distance_from_C_to_its_1_nearest_Al_Å": [1.973, 1.987, 1.999, 2.009, 2.017], "mean_distance_from_Al_to_its_3_nearest_O_Å": [1.888, 1.895, 1.899, 1.9, 1.899]}, "(+3/0)_above_the_valence_band_eV": [3.377, 3.417, 3.452, 3.496, 3.555], "(0/-3)_between_different_centres_above_the_valence_band_eV": [3.63, 3.609, 3.583, 3.557, 3.534], "notes": ["At +2%, the two levels of the charge 0 are in reverse order, so these forms give it no stable range there, though another of its centres might."]}, "uniaxial_stress_along_[1 0 0]": {"strain_%": [-1.0, 0.0, 1.0], "stress_GPa": [-3.24, 0.0, 2.98], "volume_change_per_unit_strain": 0.55, "band_gap_eV": [5.607, 5.627, 5.648], "charge_+3": {"change_in_formation_energy_meV": [80, 0, -80], "the_same_at_the_conduction_band_meV": [21, 0, -16], "mean_distance_from_Al_to_its_4_nearest_O_Å": [1.847, 1.853, 1.858], "mean_distance_from_C_to_its_2_nearest_O_Å": [1.284, 1.285, 1.286]}, "charge_0": {"change_in_formation_energy_meV": [-35, 0, 25], "mean_distance_from_Al_to_its_3_nearest_O_Å": [1.807, 1.808, 1.808], "mean_distance_from_C_to_its_1_nearest_O_Å": [1.461, 1.462, 1.464]}, "charge_-3": {"change_in_formation_energy_meV": [-40, 0, 29], "mean_distance_from_C_to_its_1_nearest_Al_Å": [1.991, 1.999, 2.007], "mean_distance_from_Al_to_its_3_nearest_O_Å": [1.892, 1.899, 1.908]}, "(+3/0)_above_the_valence_band_eV": [3.414, 3.452, 3.487], "(0/-3)_between_different_centres_above_the_valence_band_eV": [3.581, 3.583, 3.584]}}, "run_times": ["HSE06 relaxation and search for lower states of the perfect supercell, in the DFT code (144 atoms): 38 s on one H100.", "HSE06 relaxation and search for lower states, in the DFT code, 3 runs (144 atoms): 44 to 50 s each on one H100.", "HSE06 relaxations and searches for lower states under strain of the perfect supercell, in the DFT code, 2 runs (144 atoms): 71 to 140 s each on one H200.", "HSE06 relaxations and searches for lower states under strain of the perfect supercell, in the DFT code (144 atoms): 72 s on one H100.", "HSE06 relaxations and searches for lower states under strain, in the DFT code, 3 runs (144 atoms): 265 to 292 s each on one H100.", "DD-r²SCAN relaxation and search for lower states of the perfect supercell, in the DFT code (144 atoms): 51 s on one H100.", "DD-r²SCAN relaxation and search for lower states, in the DFT code, 3 runs (144 atoms): 46 to 65 s each on one H100.", "r²SCAN relaxation and search for lower states of the perfect supercell, in the DFT code (144 atoms): 185 s on 8 vCPUs (AMD EPYC).", "r²SCAN relaxation and search for lower states, in the DFT code, 3 runs (144 atoms): 407 to 755 s each on 8 vCPUs (AMD EPYC, Intel Xeon)."]}